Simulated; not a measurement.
{"formula": "EuBeH4", "space_group": "Pnma", "property": "magnetic ground state among collinear orders", "method": {"name": "r²SCAN", "program": "dft", "known_error": "On compounds whose moments are Eu's in our tests, it told rightly whether a magnet has a net moment or is an antiferromagnet in 40 of 65, gave a net moment to 25 of the 51 antiferromagnets, and gave moments to all 6 that have no magnetic order. Its competing phases and elements may have used any of our builds. Put on one zero, their energies agreed within 0.13 meV per atom in nine of ten, but about one magnetic run in fifty ended in another state."}, "notes": ["The moments are spins alone, and a site's is that within a sphere whose radius is about 0.4 of its atom's shortest bond.", "r²SCAN can make the volume of a compound of divalent Eu 5% too small.", "r²SCAN puts europium's filled 4f states too high, so the real gap may be much wider than r²SCAN's."], "caution": "Some of these results are doubtful; see the notes after them.", "values": {"magnetic_order": "ferromagnetic", "kind_of_order_is_decided_in_this_method": true, "net_moment_μB_per_formula_unit": 7.0, "magnetisation_T": 1.39, "site_moments_μB": {"Eu": 6.65}, "list_of_orders": [{"order": "parallel spins", "energy_meV_per_magnetic_atom": 0}, {"order": "spins opposed in none of the Eu–Eu pairs at 4.04 Å, all at 4.18 Å and none at 6.31 Å", "energy_meV_per_magnetic_atom": 8.3}, {"order": "spins opposed in half of the Eu–Eu pairs at 4.04 Å, 1/4 at 4.18 Å and all at 6.31 Å", "energy_meV_per_magnetic_atom": 8.7}, {"order": "spins opposed in half of the Eu–Eu pairs at 4.04 Å, half at 4.18 Å and all at 6.31 Å", "energy_meV_per_magnetic_atom": 8.8}, {"order": "spins opposed in all of the Eu–Eu pairs at 4.04 Å, all at 4.18 Å and none at 6.31 Å", "energy_meV_per_magnetic_atom": 15.1}]}, "structure": {"cell": {"a": 8.014, "b": 4.628, "c": 6.314}, "sites": [["Eu", "4c", 0.1873, 0.25, 0.1559], ["Be", "4c", 0.0545, 0.25, 0.6925], ["H", "4c", 0.1843, 0.25, 0.5364], ["H", "4c", 0.3821, 0.25, 0.8646], ["H", "8d", 0.0827, 0.0042, 0.8268]], "relaxed_in": "r²SCAN", "starting_structure": "a guess, made by putting other elements into another crystal's structure, and relaxing or resizing it with learned potentials"}, "ground_state": {"method": "r²SCAN", "program": "dft", "energy_above_hull_meV_per_atom": 0}, "notes_on_the_results": {"notes": ["By their coarse meshes of k-points, the list's energies can be several meV off.", "This is the lowest state found from 13 collinear starts. The list's distances and energies, per Eu, are from rougher runs with fewer k-points, on the structure relaxed from parallel spins. With the full k-points, and relaxed only where that promised a gain, the best other state lies 8.3 meV per Eu higher. The list leaves out further states, from +11.1 up."]}}